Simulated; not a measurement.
{"material": "R-3m Ba₃As₂O₈(0001) on R-3m YOF(0001)", "family": "junctions of semiconductors and insulators", "design": {"substrate": "YOF", "film": "Ba3As2O8", "fit": 1}, "method": "One abrupt interface between two stoichiometric slabs in vacuum, at 0 K, with the film strained to the substrate. Indices are on the axes of each space group's standard setting. Each crystal was relaxed beforehand in r²SCAN+rVV10 in VASP. The learned potential PET-MAD ranked its faces and endings, and with D3 chose the arrangement, and but for magnetic metals and some other magnets set the film's thinning and inner displacements and each slab's far face, which DFT holds as they are. r²SCAN+rVV10 in our DFT code (PAW, 480 eV, dipole correction) relaxed up to 6 Å on each side of the interface, and the same atoms of each slab alone, for up to three pairs of endings. The values are those of the pair with the highest work of separation less the cost of its two cuts, which is the potential's less what the bare slabs gain in DFT. Band edges are those of the unstrained bulk crystals in HSE06, plus any spin–orbit shift from r²SCAN in VASP, lined up by the atoms' potentials in each slab's middle, and followed to the interface along any field there.", "check_against_measurements": {"summary": "The valence offsets were compared with published measurements on 103 pairs, whatever face was measured, and the conduction offsets on 40, many of them derived from measured gaps. They were 0.91 and 0.93 eV off (root mean square). Half of the valence offsets were within 0.38 eV, but 19 missed by over 1 eV, and the worst by 3.9 eV. Sorted afterwards, those with a face that is said to be made neutral by a partly filled plane, or with a warning of a field, did no better than predicting no change, and those with a gap of over 6 eV were about 1.2 eV off. The work and the dipole are unchecked. About a fifth of the library was added after this comparison: most of its magnets, ordered alloys and semimetals, every crystal of over 24 atoms, and those with Pr, Nd or a noble gas.", "properties": {"valence offset": {"bar": "missed, with a mean error in a change of 0.92 eV, against a bar of 0.35 and 1.76 for predicting no change", "least_change_taken_as_resolved": "0.95 eV"}, "conduction offset": {"bar": "missed, with a mean error in a change of 0.70 eV, against a bar of 0.35 and 1.42 for predicting no change", "least_change_taken_as_resolved": "0.95 eV"}}}, "known_limit": "Our DFT code often warns that a k-mesh, which is shifted off Γ, lacks the crystal's symmetry. For 107 bulk crystals with that warning, the HSE06 gaps were within 0.1 eV of VASP's. Its effect on the slabs is untested.", "warnings": ["Nothing tests how far the two crystals would react in time, or whether this interface could be grown. Other faces, endings or oxygen contents can give very different values."], "substrate": {"formula": "YOF", "space_group": "R-3m", "lattice_lengths_A": [3.786, 3.786, 18.832], "face": "(0001)", "cells_in_the_ending": 1, "outer_planes_before_relaxing": "F, Y at 1.0 Å, O at 1.6 Å", "on_the_relaxed_bare_face": "each element's outermost atom lies at a depth of 0.0 Å for F, 1.1 Å for Y and 1.6 Å for O", "hse06_gap_eV": 6.66, "r2scan_rvv10_gap_without_spin_orbit_coupling_eV": 5.47, "spin_orbit_coupling_included": true, "bare_ionisation_energy_eV": 7.53, "bare_electron_affinity_eV": 0.87}, "film": {"formula": "Ba3As2O8", "space_group": "R-3m", "lattice_lengths_A": [5.752, 5.752, 21.204], "face": "(0001)", "cells_in_the_ending": 1, "outer_planes_before_relaxing": "Ba, O₃ at 0.6 Å, As at 1.1 Å, BaO₂ at 2.7 Å", "on_the_relaxed_bare_face": "each element's outermost atom lies at a depth of 0.0 Å for Ba, 0.4 Å for O and 1.0 Å for As", "note": "The lattice lengths are the unstrained crystal's, and the bare levels the strained film's.", "hse06_gap_eV": 6.27, "r2scan_rvv10_gap_without_spin_orbit_coupling_eV": 5.1, "spin_orbit_coupling_included": true, "bare_ionisation_energy_eV": 5.77, "bare_electron_affinity_eV": -0.5}, "fit": "3 cells of Ba₃As₂O₈(0001) on 7 of YOF(0001), with [10-10] along [41-50], in 86.9 Å² and 243 atoms; the film is strained by +0.5% and +0.5% in the plane and +0.0% along its normal", "values": {"valence_offset_eV": 1.67, "conduction_offset_eV": 1.28, "work_of_separation_J_per_m2": 0.28, "shortest_distance_across_A": 2.75, "interface_dipole_eV": -0.09, "alignment": "staggered (type II), with the lower conduction edge in YOF and the higher valence edge in Ba₃As₂O₈"}, "standard_errors": {}, "definitions": {"valence_offset_eV": "The film's valence edge less the substrate's.", "conduction_offset_eV": "The film's conduction edge less the substrate's.", "work_of_separation_J_per_m2": "The energy to part the interface into two relaxed slabs, with the film still strained.", "shortest_distance_across_A": "The shortest distance between an atom of the substrate and one of the film.", "interface_dipole_eV": "How far joining raises the film's levels against the substrate's, from where a common vacuum level puts them."}, "search": ["the learned potential PET-MAD, with D3's dispersion, relaxed 32 placings, and has a work of separation of 0.42 J/m² for this one", "YOF ends, before relaxing and in one cell of its face, in F, Y at 1.0 Å, O at 1.6 Å", "Ba₃As₂O₈ ends, before relaxing and in one cell of its face, in Ba, O₃ at 0.6 Å, As at 1.1 Å, BaO₂ at 2.7 Å"], "other_endings": [], "bonding": "shortest distance across 2.75 Å (Ba–F, the film's atom first); contacts within 1.17 times their covalent radii and 0.7 Å of both atoms' shortest: Ba–F 3.5 per nm² at 2.75–2.89 Å", "structure": {"cell_A": [[-1.893, 9.836, 0.0], [-7.572, -6.558, 0.0], [0.0, 0.0, 53.76]], "symbols": "F Y O O Y F F Y O O Y F F Y O O Y F F Y O O Y F F Y O O Y F F Y O O Y F F Y O O Y F F Y O O Y F F Y O O Y F F Y O O Y F F Y O O Y F F Y O O Y F F Y O O Y F F Y O O Y F F Y O O Y F F Y O O Y F F Y O O Y F F Y O O Y F F Y O O Y F F Y O O Y F F Y O O Y F Ba O O O As O Ba O As O O O Ba Ba O O O As O Ba O As O O O Ba Ba O O O As O Ba O As O O O Ba Ba O O O As O Ba O As O O O Ba Ba O O O As O Ba O As O O O Ba Ba O O O As O Ba O As O O O Ba Ba O O O As O Ba O As O O O Ba Ba O O O As O Ba O As O O O Ba Ba O O O As O Ba O As O O O Ba", "substrate_atoms": 126, "positions_from_the_learned_potential_A": [[-3.78, -2.18, 7.19], [-5.68, -1.09, 8.25], [-5.68, -3.28, 8.82], [-5.68, -1.09, 10.51], [-7.57, 0.0, 11.07], [-3.79, -2.19, 12.13], [-3.79, -0.0, 13.49], [-3.79, -2.19, 14.53], [-5.68, -1.09, 15.09], [-3.79, -2.19, 16.81], [-5.68, -1.09, 17.36], [-5.68, -3.28, 18.41], [-5.68, -1.09, 19.81], [-7.58, -0.0, 20.83], [-3.8, -2.2, 21.43], [-3.81, -0.02, 23.08], [-3.78, -2.17, 23.69], [-5.75, -0.99, 24.81], [-5.68, 1.1, 7.19], [-7.57, 2.19, 8.25], [-7.57, 0.0, 8.82], [-7.57, 2.19, 10.51], [-0.0, 0.0, 11.07], [-5.68, 1.09, 12.13], [-5.68, 3.28, 13.49], [-5.68, 1.09, 14.53], [-7.57, 2.19, 15.09], [-5.68, 1.09, 16.81], [-7.57, 2.19, 17.36], [-7.57, 0.0, 18.41], [-7.58, 2.19, 19.81], [-9.46, 3.27, 20.83], [-5.69, 1.11, 21.39], [-5.68, 3.31, 23.08], [-5.67, 1.13, 23.61], [-7.55, 2.14, 24.72], [-1.89, 1.1, 7.19], [-3.79, 2.19, 8.25], [-3.78, 0.0, 8.82], [-3.79, 2.19, 10.51], [-5.68, 3.28, 11.07], [-1.89, 1.09, 12.13], [-1.89, 3.28, 13.49], [-1.89, 1.09, 14.53], [-3.79, 2.19, 15.09], [-1.89, 1.09, 16.81], [-3.79, 2.19, 17.36], [-3.79, 0.0, 18.41], [-3.79, 2.19, 19.8], [-5.69, 3.29, 20.82], [-1.9, 1.08, 21.37], [-1.87, 3.27, 23.06], [-1.93, 1.08, 23.58], [-3.77, 2.19, 24.64], [-3.78, 4.38, 7.19], [-5.68, 5.46, 8.25], [-5.68, 3.28, 8.82], [-5.68, 5.47, 10.51], [-5.68, -3.28, 11.07], [-3.79, 4.37, 12.13], [-3.79, 6.56, 13.49], [-3.79, 4.37, 14.53], [-5.68, 5.46, 15.09], [-3.79, 4.37, 16.81], [-5.68, 5.46, 17.36], [-5.68, 3.28, 18.41], [-5.68, 5.47, 19.81], [-5.68, -3.28, 20.85], [-3.78, 4.38, 21.39], [-3.8, 6.57, 23.11], [-3.75, 4.35, 23.6], [-5.59, 5.44, 24.8], [-7.57, 4.38, 7.19], [-7.57, -4.37, 8.25], [-9.46, 3.28, 8.82], [-7.57, -4.37, 10.51], [-1.89, 3.28, 11.07], [-7.57, 4.37, 12.13], [-5.68, -3.28, 13.49], [-7.57, 4.37, 14.53], [-7.57, -4.37, 15.09], [-7.57, 4.37, 16.81], [-7.57, -4.37, 17.36], [-9.47, 3.28, 18.41], [-7.57, -4.37, 19.81], [-1.88, 3.28, 20.8], [-7.58, 4.39, 21.42], [-5.68, -3.28, 23.18], [-7.58, 4.35, 23.68], [-7.68, -4.48, 24.8], [-7.57, -2.18, 7.19], [-1.89, 5.46, 8.25], [-1.89, 3.28, 8.82], [-1.89, 5.47, 10.51], [-3.79, 6.56, 11.07], [-7.57, -2.19, 12.13], [-7.57, -0.0, 13.49], [-7.57, -2.19, 14.53], [-1.89, 5.46, 15.09], [-7.57, -2.19, 16.81], [-1.89, 5.46, 17.36], [-1.89, 3.28, 18.41], [-1.88, 5.46, 19.81], [-3.79, 6.57, 20.84], [-7.56, -2.19, 21.41], [-7.57, -0.01, 23.09], [-7.59, -2.19, 23.66], [-1.91, 5.45, 24.71], [-1.89, 7.65, 7.19], [-1.89, -1.09, 8.25], [-3.78, 6.56, 8.82], [-1.89, -1.09, 10.51], [-3.79, 0.0, 11.07], [-1.89, 7.65, 12.13], [-1.89, 9.84, 13.49], [-1.89, 7.65, 14.53], [-1.89, -1.09, 15.09], [-1.89, 7.65, 16.81], [-1.89, -1.09, 17.36], [-3.79, 6.56, 18.41], [-1.9, -1.11, 19.81], [-3.8, -0.01, 20.81], [-1.9, 7.65, 21.41], [-9.45, 3.27, 23.09], [-1.89, 7.65, 23.67], [-1.87, -1.01, 24.74], [-3.44, -1.21, 46.57], [-8.22, 0.53, 46.13], [-3.33, 6.44, 46.13], [-2.55, 9.08, 46.13], [-2.18, 7.54, 45.54], [-3.44, -1.21, 44.13], [-4.7, 5.35, 44.06], [-2.18, 7.53, 43.84], [-3.44, -1.21, 42.44], [-2.99, 4.93, 41.87], [-5.92, 4.08, 41.88], [-3.3, -2.8, 41.88], [-2.18, 7.54, 41.29], [-4.7, 5.35, 39.67], [-3.89, 7.96, 39.08], [-8.53, 2.25, 39.08], [-1.69, 5.85, 39.08], [-3.44, -1.21, 38.5], [-4.7, 5.35, 37.09], [-2.18, 7.54, 36.95], [-1.55, 4.26, 36.8], [-4.7, 5.35, 35.4], [-6.15, 6.02, 34.81], [-3.4, 6.27, 34.81], [-4.56, 3.76, 34.81], [-3.44, -1.21, 34.22], [-2.18, 7.54, 32.6], [-3.2, 4.8, 32.05], [-5.93, 4.32, 32.08], [-4.98, 6.93, 32.06], [-4.71, 5.35, 31.51], [-2.15, 7.62, 30.12], [-3.49, -1.19, 29.83], [-4.75, 5.34, 29.83], [-2.18, 7.55, 28.43], [-3.69, 8.02, 27.85], [-8.59, 2.03, 27.78], [-1.86, 5.98, 27.89], [-4.65, 5.36, 27.37], [-7.22, 3.16, 46.57], [-2.55, 1.62, 46.13], [-5.22, 0.98, 46.13], [-4.44, 3.62, 46.13], [-4.07, 2.07, 45.54], [-7.23, 3.16, 44.13], [-6.59, -0.12, 44.06], [-4.07, 2.07, 43.84], [-7.23, 3.16, 42.44], [-4.89, -0.54, 41.87], [-7.81, -1.38, 41.88], [-7.08, 1.58, 41.88], [-4.07, 2.07, 41.29], [-6.6, -0.11, 39.67], [-5.78, 2.49, 39.08], [-2.85, 3.34, 39.08], [-3.58, 0.38, 39.08], [-7.23, 3.16, 38.5], [-6.6, -0.12, 37.09], [-4.07, 2.07, 36.95], [-3.44, -1.21, 36.8], [-6.59, -0.11, 35.4], [-8.04, 0.56, 34.81], [-5.29, 0.8, 34.81], [-6.45, -1.7, 34.81], [-7.23, 3.17, 34.22], [-4.07, 2.07, 32.6], [-5.1, -0.67, 32.07], [-7.83, -1.14, 32.04], [-6.87, 1.47, 32.05], [-6.59, -0.11, 31.49], [-4.06, 2.05, 30.05], [-7.22, 3.18, 29.83], [-6.56, -0.12, 29.81], [-4.06, 2.07, 28.35], [-5.58, 2.57, 27.78], [-2.88, 3.14, 27.78], [-3.74, 0.52, 27.75], [-6.64, -0.09, 27.32], [-1.54, 4.25, 46.57], [-4.44, -3.84, 46.13], [-7.12, -4.48, 46.13], [-6.33, -1.85, 46.13], [-5.96, -3.39, 45.54], [-1.55, 4.26, 44.13], [-0.91, 0.98, 44.06], [-5.96, -3.4, 43.84], [-1.55, 4.26, 42.44], [-8.67, 3.84, 41.87], [-2.13, -0.29, 41.88], [-1.41, 2.67, 41.88], [-5.96, -3.39, 41.29], [-0.92, 0.98, 39.67], [-7.67, -2.97, 39.08], [-4.75, -2.12, 39.08], [-7.37, 4.75, 39.08], [-1.55, 4.26, 38.5], [-0.92, 0.98, 37.09], [-5.96, -3.39, 36.95], [-7.23, 3.16, 36.8], [-0.92, 0.98, 35.4], [-2.36, 1.65, 34.81], [-7.18, -4.66, 34.81], [-0.77, -0.61, 34.81], [-1.55, 4.26, 34.22], [-5.96, -3.39, 32.6], [-8.87, 3.71, 32.04], [-2.15, -0.05, 32.03], [-1.19, 2.55, 32.07], [-0.91, 0.98, 31.48], [-6.0, -3.39, 30.03], [-1.5, 4.18, 29.83], [-0.91, 1.03, 29.8], [-5.96, -3.39, 28.32], [-7.43, -2.8, 27.72], [-4.71, -2.4, 27.76], [-7.61, 4.87, 27.75], [-0.91, 0.92, 27.3]], "relaxed_positions_A": [[-3.78, -2.18, 7.19], [-5.68, -1.09, 8.25], [-5.68, -3.28, 8.82], [-5.68, -1.09, 10.51], [-7.57, 0.0, 11.07], [-3.79, -2.19, 12.13], [-3.79, 0.0, 13.49], [-3.79, -2.19, 14.53], [-5.68, -1.09, 15.09], [-3.79, -2.19, 16.81], [-5.68, -1.09, 17.36], [-5.68, -3.28, 18.41], [-5.68, -1.1, 19.78], [-7.58, -0.01, 20.83], [-3.8, -2.2, 21.41], [-3.81, -0.02, 23.05], [-3.79, -2.17, 23.68], [-5.74, -1.0, 24.74], [-5.68, 1.1, 7.19], [-7.57, 2.19, 8.25], [-7.57, 0.0, 8.82], [-7.57, 2.19, 10.51], [-0.0, 0.0, 11.07], [-5.68, 1.09, 12.13], [-5.68, 3.28, 13.49], [-5.68, 1.09, 14.53], [-7.57, 2.19, 15.09], [-5.68, 1.09, 16.81], [-7.57, 2.19, 17.36], [-7.57, 0.0, 18.41], [-7.58, 2.19, 19.78], [-9.45, 3.27, 20.82], [-5.69, 1.11, 21.37], [-5.68, 3.31, 23.05], [-5.67, 1.13, 23.6], [-7.54, 2.14, 24.66], [-1.89, 1.1, 7.19], [-3.79, 2.19, 8.25], [-3.78, 0.0, 8.82], [-3.79, 2.19, 10.51], [-5.68, 3.28, 11.07], [-1.89, 1.09, 12.13], [-1.89, 3.28, 13.49], [-1.89, 1.09, 14.53], [-3.79, 2.19, 15.09], [-1.89, 1.09, 16.81], [-3.79, 2.19, 17.36], [-3.79, 0.0, 18.41], [-3.79, 2.19, 19.77], [-5.69, 3.3, 20.81], [-1.9, 1.08, 21.35], [-1.87, 3.27, 23.03], [-1.92, 1.08, 23.57], [-3.77, 2.19, 24.59], [-3.78, 4.38, 7.19], [-5.68, 5.46, 8.25], [-5.68, 3.28, 8.82], [-5.68, 5.47, 10.51], [-5.68, -3.28, 11.07], [-3.79, 4.37, 12.13], [-3.79, 6.56, 13.49], [-3.79, 4.37, 14.53], [-5.68, 5.46, 15.09], [-3.79, 4.37, 16.81], [-5.68, 5.46, 17.36], [-5.68, 3.28, 18.41], [-5.68, 5.47, 19.78], [-5.68, -3.28, 20.85], [-3.78, 4.38, 21.37], [-3.8, 6.58, 23.09], [-3.76, 4.36, 23.59], [-5.6, 5.44, 24.74], [-7.57, 4.38, 7.19], [-7.57, -4.37, 8.25], [-9.46, 3.28, 8.82], [-7.57, -4.37, 10.51], [-1.89, 3.28, 11.07], [-7.57, 4.37, 12.13], [-5.68, -3.28, 13.49], [-7.57, 4.37, 14.53], [-7.57, -4.37, 15.09], [-7.57, 4.37, 16.81], [-7.57, -4.37, 17.36], [-9.47, 3.28, 18.41], [-7.57, -4.37, 19.77], [-1.88, 3.28, 20.8], [-7.58, 4.39, 21.4], [-5.68, -3.28, 23.15], [-7.57, 4.35, 23.68], [-7.67, -4.47, 24.73], [-7.57, -2.18, 7.19], [-1.89, 5.46, 8.25], [-1.89, 3.28, 8.82], [-1.89, 5.47, 10.51], [-3.79, 6.56, 11.07], [-7.57, -2.19, 12.13], [-7.57, 0.0, 13.49], [-7.57, -2.19, 14.53], [-1.89, 5.46, 15.09], [-7.57, -2.19, 16.81], [-1.89, 5.46, 17.36], [-1.89, 3.28, 18.41], [-1.88, 5.46, 19.77], [-3.79, 6.57, 20.83], [-7.56, -2.19, 21.4], [-7.58, -0.01, 23.07], [-7.59, -2.19, 23.67], [-1.92, 5.45, 24.65], [-1.89, 7.65, 7.19], [-1.89, -1.09, 8.25], [-3.78, 6.56, 8.82], [-1.89, -1.09, 10.51], [-3.79, 0.0, 11.07], [-1.89, 7.65, 12.13], [-1.89, 9.84, 13.49], [-1.89, 7.65, 14.53], [-1.89, -1.09, 15.09], [-1.89, 7.65, 16.81], [-1.89, -1.09, 17.36], [-3.79, 6.56, 18.41], [-1.9, -1.11, 19.77], [-3.8, -0.01, 20.8], [-1.9, 7.65, 21.39], [-9.45, 3.28, 23.06], [-1.89, 7.65, 23.65], [-1.87, -1.01, 24.68], [-3.42, -1.22, 46.49], [-8.21, 0.53, 46.05], [-3.32, 6.44, 46.05], [-2.53, 9.08, 46.05], [-2.16, 7.53, 45.46], [-3.43, -1.21, 44.05], [-4.68, 5.35, 43.98], [-2.16, 7.53, 43.76], [-3.43, -1.21, 42.36], [-2.98, 4.93, 41.8], [-5.91, 4.08, 41.8], [-3.28, -2.8, 41.8], [-2.16, 7.54, 41.21], [-4.69, 5.35, 39.59], [-3.87, 7.95, 39.0], [-8.52, 2.25, 39.01], [-1.67, 5.84, 39.0], [-3.43, -1.21, 38.42], [-4.69, 5.35, 37.01], [-2.16, 7.53, 36.87], [-1.53, 4.25, 36.72], [-4.69, 5.35, 35.32], [-6.13, 6.02, 34.73], [-3.38, 6.27, 34.73], [-4.55, 3.76, 34.73], [-3.43, -1.21, 34.14], [-2.16, 7.53, 32.52], [-3.18, 4.79, 31.95], [-5.92, 4.32, 31.98], [-4.97, 6.93, 31.97], [-4.69, 5.35, 31.43], [-2.11, 7.61, 30.0], [-3.49, -1.2, 29.76], [-4.72, 5.35, 29.74], [-2.16, 7.55, 28.32], [-3.68, 8.02, 27.74], [-8.57, 2.03, 27.66], [-1.84, 5.98, 27.76], [-4.64, 5.36, 27.31], [-7.21, 3.16, 46.49], [-2.53, 1.62, 46.05], [-5.21, 0.98, 46.05], [-4.43, 3.61, 46.05], [-4.06, 2.07, 45.46], [-7.21, 3.16, 44.05], [-6.58, -0.12, 43.98], [-4.06, 2.07, 43.76], [-7.21, 3.16, 42.36], [-4.87, -0.54, 41.8], [-7.8, -1.38, 41.8], [-7.07, 1.57, 41.8], [-4.06, 2.07, 41.21], [-6.58, -0.12, 39.59], [-5.77, 2.49, 39.0], [-2.84, 3.34, 39.01], [-3.57, 0.38, 39.0], [-7.21, 3.16, 38.42], [-6.58, -0.12, 37.01], [-4.06, 2.07, 36.87], [-3.43, -1.21, 36.72], [-6.58, -0.12, 35.32], [-8.03, 0.55, 34.73], [-5.28, 0.8, 34.73], [-6.44, -1.71, 34.73], [-7.21, 3.16, 34.14], [-4.06, 2.07, 32.52], [-5.08, -0.67, 31.98], [-7.81, -1.14, 31.95], [-6.85, 1.47, 31.94], [-6.58, -0.11, 31.41], [-4.06, 2.05, 29.94], [-7.21, 3.19, 29.76], [-6.54, -0.13, 29.72], [-4.05, 2.06, 28.24], [-5.55, 2.59, 27.65], [-2.84, 3.1, 27.67], [-3.76, 0.5, 27.65], [-6.62, -0.09, 27.27], [-1.53, 4.25, 46.49], [-4.42, -3.84, 46.05], [-7.1, -4.49, 46.05], [-6.32, -1.85, 46.05], [-5.95, -3.4, 45.46], [-1.53, 4.25, 44.05], [-0.9, 0.98, 43.98], [-5.95, -3.4, 43.76], [-1.53, 4.25, 42.36], [-8.66, 3.83, 41.8], [-2.12, -0.29, 41.8], [-1.39, 2.67, 41.8], [-5.95, -3.39, 41.21], [-0.9, 0.98, 39.59], [-7.66, -2.98, 39.0], [-4.73, -2.12, 39.01], [-7.35, 4.75, 39.0], [-1.53, 4.26, 38.42], [-0.9, 0.98, 37.01], [-5.95, -3.39, 36.87], [-7.21, 3.16, 36.72], [-0.9, 0.98, 35.32], [-2.35, 1.65, 34.73], [-7.17, -4.66, 34.73], [-0.76, -0.61, 34.73], [-1.53, 4.26, 34.14], [-5.95, -3.4, 32.52], [-8.86, 3.71, 31.95], [-2.13, -0.05, 31.93], [-1.17, 2.55, 31.97], [-0.9, 0.98, 31.4], [-5.97, -3.39, 29.89], [-1.48, 4.19, 29.76], [-0.89, 1.03, 29.71], [-5.95, -3.39, 28.19], [-7.42, -2.8, 27.58], [-4.7, -2.4, 27.62], [-7.6, 4.87, 27.6], [-0.9, 0.93, 27.26]], "largest_force_eV_per_A": 0.055}, "run_times": ["structure search with the learned potential PET-MAD and D3 (243 atoms): 559 s on 16 vCPUs (AMD EPYC).", "r²SCAN+rVV10 potentials and edges of a bulk crystal in our DFT code, 2 runs (6 to 13 atoms): 8 to 11 s each on 16 vCPUs (AMD EPYC).", "HSE06 band edges of a bulk crystal in our DFT code, 2 runs (6 to 13 atoms): 9 to 15 s each on 16 vCPUs (AMD EPYC).", "r²SCAN+rVV10 relaxation of a slab in our DFT code, 3 runs (117 to 243 atoms): 83 to 2,324 s each on 16 vCPUs (Intel Xeon).", "r²SCAN+rVV10 single point of a slab in our DFT code (243 atoms): 404 s on 60 vCPUs (Intel Xeon).", "r²SCAN+rVV10 single point of a slab in our DFT code, 2 runs (117 to 126 atoms): 235 to 360 s each on 16 vCPUs (Intel Xeon)."]}